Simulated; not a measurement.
{"property": "nucleation of a metal on a surface: a small cluster, flat against heaped", "metal": "In", "atoms": 2, "substrate": "monolayer 1T-SnS₂", "series": ["In clusters on monolayer 1T-SnS₂, by the number of atoms", "Clusters of 2 atoms on monolayer 1T-SnS₂, by the metal", "Clusters of 2 In atoms, by the substrate"], "slab": "It's one free-standing layer. Its cell has 48 atoms.", "method": "Plane-wave PAW DFT, with a dipole correction, a 2×2 k-mesh and 0.03 eV of Gaussian smearing, from which the energies are extrapolated to none. r²SCAN+rVV10 (cutoff 450 eV) chose the structures. PBEsol (420 eV) and rev-vdW-DF2 (420 eV) relaxed those again wherever they give a value, with no wider search. Each of these has its own lattice constant. HSE06+D3(BJ) (420 eV) gives single points on r²SCAN+rVV10's structures. In the DFT code each final energy had a search for lower electronic states with collinear spins, which doesn't try every magnetic order. There is no spin–orbit, zero-point or thermal term, and no vibrations were calculated. The free atom is in each method's lowest state, which needn't be the real atom's.", "search": "The learned potentials PET-MAD-S v1.6.0 and PET-OMat-S v1.0.0 (with D3) and a third one relaxed 382 random, grown and altered starts, and any that split or came within 4.3 Å of its periodic image was dropped. r²SCAN+rVV10 at 450 eV on a 1×1 k-mesh shifted off Γ began to relax 4 of their low structures, and went on with 3, of which 2 had the full settings. A potential also chose some of the relaxations' steps, but every structure here ends on DFT's own forces (at most 0.06 eV/Å, or 0.08 in the other relaxed methods).", "definitions": "A cluster is heaped if an atom sits on top of others, or stands over 1.2 Å above one and clearly further from the slab, so an upright one counts. Any other is called flat, and can be tilted, puckered or even three-dimensional. Either may be a saddle. One under which a bond of the slab has parted counts apart, as reacted. Reactions, alloying and defects weren't searched for. But for their difference, the energies are of the lower of flat and heaped, and a positive binding is a gain.", "known_errors": "This method missed our own marks against measurements. In r²SCAN+rVV10, dimers' binding on metals had a median error of 47% (0.09 eV; always guessing the measured median gives 34%), too strong in 6 of 14, with the right sign in 10 of 11 changes over 0.1 eV. Lone atoms' binding, nearly all on metals, had a median error of 26% (0.53 eV; always guessing the measured median gives 15%), too strong in 21 of 26, with the right sign in 48 of 62 changes over 0.1 eV. Whether the flat cluster of six is the lower gave the observed wetting in 50 of 59 pairs, and wrongly said 'wets' in 9 and 'does not wet' in 0, while guessing that metals alone are wetted gets 50. No nitride, silica or passivated face was among these. A search of twice the effort from another seed, on 25 random pairs of this sort, ended over 0.1 eV lower for 8 of 129 structures and as much higher for 1 (by at most 1.2 eV, or 11% of that one's binding against free atoms). It found 6 forms that the first hadn't, and missed 3. With a denser mesh (and a metal one layer thicker) or a wider sheet, the binding per atom of 12 clusters of four against free atoms moved by at most 0.09 eV (2%). Heaped less flat moved by at most 0.11 eV (10% of its mean size), but for one case whose new search missed the lowest heap, by 2.0 eV.", "doubts": ["Some of these results are doubtful; see the notes after them."], "energies_eV": {"binding per atom, against lone adatoms": {"r²SCAN+rVV10": -0.1, "PBEsol": -0.1, "HSE06+D3(BJ)": -0.12}, "binding of the last atom, against a lone adatom": {"r²SCAN+rVV10": -0.2, "PBEsol": -0.19, "HSE06+D3(BJ)": -0.24}, "binding per atom, against free atoms": {"r²SCAN+rVV10": 2.27, "PBEsol": 2.48, "HSE06+D3(BJ)": 2.22}}, "agreement_on_the_sign": {"binding per atom, against lone adatoms": "all 3 methods agree"}, "changes_of_form": ["In rev-vdW-DF2 the flat cluster fell apart."], "forms_not_found": {"heaped": "Of the heaped structures that r²SCAN+rVV10 followed, 1 became flat."}, "structures_in_r²SCAN+rVV10": {"surface_cell_ang": [[14.62, 0.0], [7.31, 12.66]], "flat": {"shape": "a line", "raised_atoms": 0, "distances_between_neighbours_ang": [3.84], "each_atom's_nearest_in_the_slab_ang": ["S 2.83, S 2.87, S 2.93", "S 2.85, S 2.88, S 2.94"], "heights_over_the_clean_slab's_highest_atom_but_H_ang": [1.99, 2.01], "largest_move_of_a_slab_atom_but_H_ang": 0.08, "bader_charge_e": 1.33, "atoms'_Hirshfeld_moments_muB": [0.0, 0.0], "moment_of_the_cell_muB": 0.0, "work_function_eV": 4.34, "binding_within_the_cluster_lifted_off_and_frozen_eV": 0.99, "binding_of_that_frozen_cluster_to_the_slab_eV": 3.54, "distance_to_its_periodic_image_ang": 10.8, "atoms_from_its_middle_ang": ["In 0.96 1.67 -0.01", "In -0.96 -1.67 0.01"], "nearest_slab_atoms_ang": ["S 0.90 3.68 -1.99", "S -2.74 -2.63 -1.99", "S 2.71 0.54 -1.99", "S 0.88 -2.63 -1.98", "S -0.91 0.52 -1.96"]}}, "states_in_HSE06+D3(BJ)": {"flat": {"moment_of_the_cell_muB": 0.0, "work_function_eV": 4.14}, "clean slab": {"band_edges_from_the_vacuum_on_a_3x3_mesh_through_Gamma_eV": [-7.41, -4.94]}}, "lone_adatom": {"binding_against_the_free_atom_eV": {"r²SCAN+rVV10": 2.37, "PBEsol": 2.57, "rev-vdW-DF2": 2.55, "HSE06+D3(BJ)": 2.34}, "in_r²SCAN+rVV10": {"each_atom's_nearest_in_the_slab_ang": ["S 2.91, S 2.91, S 2.91"], "heights_over_the_clean_slab's_highest_atom_but_H_ang": [2.03], "largest_move_of_a_slab_atom_but_H_ang": 0.06, "bader_charge_e": 0.7, "atoms'_Hirshfeld_moments_muB": [0.0], "moment_of_the_cell_muB": 0.0, "work_function_eV": 4.72}}, "free_atom's_unpaired_electrons": {"r²SCAN+rVV10": 1.0, "PBEsol": 1.0, "rev-vdW-DF2": 1.0, "HSE06+D3(BJ)": 1.0}, "clean_slab_in_r²SCAN+rVV10": {"band_edges_from_the_vacuum_on_a_3x3_mesh_through_Gamma_eV": [-7.12, -5.16]}, "notes_on_the_results": {"doubts": ["The program questioned the state or energy of the lone adatom in HSE06+D3(BJ) (dispersion_reference_change) and the flat cluster in HSE06+D3(BJ) (dispersion_reference_change, excitonic_instability)."]}, "run_times": ["relaxations with a learned potential, and not DFT, 5 runs (49 to 50 atoms): 1 to 10 s each on one shared H100.", "search for a cluster's structures on the learned potential PET-MAD-S v1.6.0, 2 runs (49 to 50 atoms): 64 to 210 s each on 8 vCPUs (AMD EPYC, Intel Xeon).", "search for a cluster's structures on the learned potential PET-OMat-S v1.0.0, 2 runs (49 to 50 atoms): 38 to 118 s each on 8 vCPUs (Intel Xeon).", "r²SCAN+rVV10 points of a first look at a cluster, in the DFT code, 4 runs (49 to 50 atoms): 10 to 12 s each on one H100.", "r²SCAN+rVV10 points of a first look at a cluster (first steps chosen on PET-MAD-S v1.6.0, corrected to them), in the DFT code, 3 runs (49 to 50 atoms): 18 to 50 s each on one H100.", "r²SCAN+rVV10 points of a first look at a cluster (first steps chosen on PET-OMat-S v1.0.0, corrected to them), in the DFT code, 2 runs (49 to 50 atoms): 17 to 18 s each on one H100.", "r²SCAN+rVV10 points that relax a cluster, in the DFT code, 2 runs (50 atoms): 9 to 12 s each on one H100.", "r²SCAN+rVV10 points that relax a cluster (first steps chosen on PET-OMat-S v1.0.0, corrected to them), in the DFT code (50 atoms): 13 s on one H100.", "r²SCAN+rVV10 points that relax a cluster, with the search for lower states, in the DFT code (50 atoms): 21 s on one H100.", "r²SCAN+rVV10 points that relax a cluster, with the search for lower states (first steps chosen on PET-OMat-S v1.0.0, corrected to them), in the DFT code (50 atoms): 40 s on one H100.", "PBEsol points that relax a cluster, with the search for lower states (first steps chosen on PET-OMat-S v1.0.0, corrected to them), in the DFT code (50 atoms): 19 s on one H100.", "rev-vdW-DF2 points that relax a cluster, with the search for lower states (first steps chosen on PET-OMat-S v1.0.0, corrected to them), in the DFT code (50 atoms): 18 s on one H100.", "HSE06+D3(BJ) single point of a cluster on its slab, with the search for lower states, in the DFT code, 2 runs (49 to 50 atoms): 26 to 27 s each on one H100.", "r²SCAN+rVV10 single points of a cluster lifted off its slab, with the search for lower states, in the DFT code (2 atoms): 11 s on one H100.", "r²SCAN+rVV10 scan of a sheet's lattice constant in the DFT code (3 atoms): 14 s on 8 vCPUs (AMD EPYC).", "r²SCAN+rVV10 relaxation of a clean slab (48 atoms): 75 s on 16 vCPUs (AMD EPYC).", "test of whether clusters break a slab's bonds, on the learned potential PET-MAD-S v1.6.0 (52 atoms): 36 s on 4 vCPUs (Intel Xeon).", "test of whether clusters break a slab's bonds, on the learned potential PET-OMat-S v1.0.0 (52 atoms): 63 s on 4 vCPUs (Intel Xeon).", "drawing of a cluster's random starts, 14 runs (49 to 54 atoms): 3 to 4 s each on 4 vCPUs (AMD EPYC, Intel Xeon).", "r²SCAN+rVV10 points that relax a cluster (first steps chosen on PET-MAD-S v1.6.0, corrected to them), in the DFT code (49 atoms): 15 s on one H100.", "r²SCAN+rVV10 points that relax a cluster, with the search for lower states (first steps chosen on PET-MAD-S v1.6.0, corrected to them), in the DFT code (49 atoms): 22 s on one H100.", "PBEsol scan of a sheet's lattice constant in the DFT code (3 atoms): 15 s on 8 vCPUs (AMD EPYC).", "PBEsol relaxation of a clean slab, 2 runs (48 atoms): 13 to 287 s each on 16 vCPUs (AMD EPYC, Intel Xeon).", "PBEsol points that relax a cluster, with the search for lower states (first steps chosen on PET-MAD-S v1.6.0, corrected to them), in the DFT code (49 atoms): 60 s on one H100.", "rev-vdW-DF2 scan of a sheet's lattice constant in the DFT code (3 atoms): 21 s on 8 vCPUs (AMD EPYC).", "rev-vdW-DF2 relaxation of a clean slab, 2 runs (48 atoms): 18 to 114 s each on 16 vCPUs (AMD EPYC, Intel Xeon 6975P-C).", "rev-vdW-DF2 points that relax a cluster, with the search for lower states (first steps chosen on PET-MAD-S v1.6.0, corrected to them), in the DFT code (49 atoms): 21 s on one H100.", "r²SCAN+rVV10 single point of a clean slab, with the search for lower states, in the DFT code (48 atoms): 62 s on 16 vCPUs (AMD EPYC).", "r²SCAN+rVV10 states of a free atom in the DFT code (1 atoms): 169 s on 8 vCPUs (AMD EPYC).", "r²SCAN+rVV10 single point of a clean slab, for its band edges, in the DFT code (48 atoms): 9 s on one H200.", "PBEsol single point of a clean slab, with the search for lower states, in the DFT code (48 atoms): 36 s on 16 vCPUs (AMD EPYC).", "PBEsol states of a free atom in the DFT code (1 atoms): 49 s on 8 vCPUs (AMD EPYC).", "rev-vdW-DF2 single point of a clean slab, with the search for lower states, in the DFT code (48 atoms): 49 s on 16 vCPUs (AMD EPYC).", "rev-vdW-DF2 states of a free atom in the DFT code (1 atoms): 131 s on 8 vCPUs (AMD EPYC).", "HSE06+D3(BJ) single point of a clean slab, with the search for lower states, in the DFT code (48 atoms): 22 s on one H200.", "HSE06+D3(BJ) states of a free atom in the DFT code (1 atoms): 73 s on 8 vCPUs (AMD EPYC).", "HSE06+D3(BJ) single point of a clean slab, for its band edges, in the DFT code (48 atoms): 7 s on one H200."]}